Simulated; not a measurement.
{"formula": "Zr3Au4Ge2", "space_group": "P-62m", "property": "orbital make-up of the electronic states", "method": {"name": "r²SCAN, with Löwdin's projections of the states", "program": "our DFT code", "known_error": "In our tests on 61 crystals, our DFT code and VASP agreed within 0.05 eV on a centre and 1 point on a share nine times in ten, but another choice of orbitals often changes a share by 10 to 60% of itself, and typically moves a centre by 0.1 eV, or by 0.3 for an early metal's d and 0.7 for a metal's p."}, "notes": ["Our DFT code projects the states on free atoms' orbitals, made orthogonal by Löwdin's method, and our own script averages over energy, so counts and shares are approximate.", "A shell's centre is the mean energy of the middle 80% of its filled states, over all its element's atoms, and its marks are the means around their 10% and 90% points. Its count includes its share of the bonds, so a formally empty shell has one too.", "Energies are from the Fermi level, and states are counted down to −12 eV, or −17 for Zr 4d, Ge 4s and Ge 4p. A shell may have gaps between its marks, so its centre is a mean and needn't be a level. Weight in a distant band can pull a mark far out, and the centre too.", "Densities of states are of both spins, and are converged to about 5%, except beside narrow peaks and in dips. Those at the Fermi level are averaged over about 0.1 eV, so beside a steep edge they take in its tail.", "The rest of the states lies in shells that aren't named, such as most elements' outer s, or in no orbital, as between the atoms. Most metals' empty p shells aren't projected on, so their neighbours' counts and shares take in part of that weight.", "These states are calculated without spin–orbit coupling, which would split Au 5d."], "values": {"filled_shells": {"Zr 4d": {"electrons_per_atom": 3.1, "centre_eV": -2.6, "lower_mark_eV": -6.9, "upper_mark_eV": -0.4}, "Au 5d": {"electrons_per_atom": 9.6, "centre_eV": -5.43, "lower_mark_eV": -6.8, "upper_mark_eV": -3.4}, "Ge 4s": {"electrons_per_atom": 1.4, "centre_eV": -9.81, "lower_mark_eV": -11.0, "upper_mark_eV": -4.1}, "Ge 4p": {"electrons_per_atom": 3.2, "centre_eV": -3.81, "lower_mark_eV": -6.8, "upper_mark_eV": -1.3}}, "states_at_the_fermi_level_per_eV_per_atom": 0.41, "mean_states_per_eV_per_atom_in_ranges_from_the_fermi_level": {"−1.5 to 0 eV": 0.46, "−0.3 to 0 eV": 0.42, "0 to 0.3 eV": 0.38, "0 to 1.5 eV": 0.6}, "shares_at_the_fermi_level_percent": {"Zr 4d": 71, "Au 5d": 10, "Ge 4p": 6, "the rest": 13}, "states_at_the_fermi_level_per_eV_per_atom_of_its_element": {"Zr 4d": 0.87, "Au 5d": 0.088, "Ge 4s": 0.007, "Ge 4p": 0.12}}, "structure": {"cell": {"a": 6.981, "c": 3.963}, "sites": [["Zr", "3f", 0.4052, 0, 0], ["Au", "1a", 0, 0, 0], ["Au", "3g", 0.7247, 0, 0.5], ["Ge", "2d", "1/3", "2/3", 0.5]], "relaxed_in": "r²SCAN", "starting_structure": "a guess, made by putting other elements into another crystal's structure, and relaxing or resizing it with learned potentials"}, "ground_state": {"method": "r²SCAN", "program": "our DFT code", "energy_above_hull_meV_per_atom": 44, "magnetic_order": "none"}, "notes_on_the_results": {"notes": ["Within 1.5 eV of the Fermi level the density of states, per eV and atom and averaged over about 0.1 eV, is highest (1.27) at +1.10 eV. It stays above half of that from +0.68 to +1.28 eV. Within 1.5 eV of the Fermi level it is lowest (0.14) at +1.45 eV."]}, "run_times": {"this_property": ["Our DFT code, r²SCAN single point with density of states (9 atoms, 324 k-points, 2,057-point k-mesh for the density of states): 27 s on 16 vCPUs (AMD EPYC)."]}}